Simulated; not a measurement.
{"series": "The Σ19 (532)[-111] symmetric tilt boundary in CsCl type crystals", "what_changes": "the crystal", "about": "These values are gathered from the members' own records, and the series may have further members that aren't given here. A pair of members is compared in the methods that have both. The methods disagree on it if two put it in opposite orders, each by more than any stated margin, and it's otherwise too close to tell if one is within that margin. Signs are counted likewise. A percentage is null where the mean size is within the margin. Agreement between methods doesn't show that they're right.", "quantities": [{"quantity": "the boundary's energy, in J/m²", "methods_and_checks": [{"for": ["CoAl"], "about": "DFT at 0 K in the DFT code, on the lowest form that a search with potentials found, but for any that was set aside. The boundary has the crystal's own composition. The parted faces keep the boundary's repeat, with no larger reconstruction, and may keep part of the boundary. A larger repeat or a further search may find a weaker cut. Our energies of conducting compounds' boundaries have no lab check, as we found no usable measurement."}, {"for": ["IrAl", "NiAl", "RhAl", "RuAl"], "about": "DFT at 0 K in the DFT code, on the lowest form that a search with potentials found, but for any that was set aside. r²SCAN relaxed it, and PBEsol and RPBE are single points, scaled to their own bulk volumes. The boundary has the crystal's own composition. The parted faces keep the boundary's repeat, with no larger reconstruction, and may keep part of the boundary. A larger repeat or a further search may find a weaker cut. Our energies of conducting compounds' boundaries have no lab check, as we found no usable measurement."}], "members": [{"member": "CoAl"}, {"member": "IrAl", "note": "The grains are distorted even in their middles (an atom's neighbours lie up to 0.14 Å from their places), so the two boundaries interact. ", "r²SCAN": 1.253, "PBEsol": 1.2, "RPBE": 1.046}, {"member": "NiAl", "note": "The grains are distorted even in their middles (an atom's neighbours lie up to 0.16 Å from their places), so the two boundaries interact. ", "r²SCAN": 1.061, "PBEsol": 0.998, "RPBE": 0.871}, {"member": "RhAl", "r²SCAN": 1.346, "PBEsol": 1.296, "RPBE": 1.13}, {"member": "RuAl", "note": "The grains are distorted even in their middles (an atom's neighbours lie up to 0.13 Å from their places), so the two boundaries interact. ", "r²SCAN": 1.484, "PBEsol": 1.447, "RPBE": 1.299}]}, {"quantity": "the work of separation, in J/m²", "methods_and_checks": [{"for": ["CoAl"], "about": "DFT at 0 K in the DFT code, on the lowest form that a search with potentials found, but for any that was set aside. The boundary has the crystal's own composition. The parted faces keep the boundary's repeat, with no larger reconstruction, and may keep part of the boundary. A larger repeat or a further search may find a weaker cut. Our energies of conducting compounds' boundaries have no lab check, as we found no usable measurement."}, {"for": ["IrAl", "NiAl", "RhAl", "RuAl"], "about": "DFT at 0 K in the DFT code, on the lowest form that a search with potentials found, but for any that was set aside. r²SCAN relaxed it, and PBEsol and RPBE are single points, scaled to their own bulk volumes. The boundary has the crystal's own composition. The parted faces keep the boundary's repeat, with no larger reconstruction, and may keep part of the boundary. A larger repeat or a further search may find a weaker cut. Our energies of conducting compounds' boundaries have no lab check, as we found no usable measurement."}], "members": [{"member": "CoAl"}, {"member": "IrAl", "note": "The grains are distorted even in their middles (an atom's neighbours lie up to 0.14 Å from their places), so the two boundaries interact. ", "r²SCAN": 3.47, "PBEsol": 3.65, "RPBE": 2.84}, {"member": "NiAl", "note": "The grains are distorted even in their middles (an atom's neighbours lie up to 0.16 Å from their places), so the two boundaries interact. ", "r²SCAN": 3.05, "PBEsol": 3.19, "RPBE": 2.47}, {"member": "RhAl", "r²SCAN": 3.21, "PBEsol": 3.41, "RPBE": 2.61}, {"member": "RuAl", "note": "The grains are distorted even in their middles (an atom's neighbours lie up to 0.13 Å from their places), so the two boundaries interact. ", "r²SCAN": 3.97, "PBEsol": 4.24, "RPBE": 3.36}]}, {"quantity": "the excess volume, in Å³/Å²", "methods_and_checks": [{"for": ["CoAl"], "about": "DFT at 0 K in the DFT code, on the lowest form that a search with potentials found, but for any that was set aside. The boundary has the crystal's own composition. The parted faces keep the boundary's repeat, with no larger reconstruction, and may keep part of the boundary. A larger repeat or a further search may find a weaker cut. Our energies of conducting compounds' boundaries have no lab check, as we found no usable measurement."}, {"for": ["IrAl", "NiAl", "RhAl", "RuAl"], "about": "DFT at 0 K in the DFT code, on the lowest form that a search with potentials found, but for any that was set aside. r²SCAN relaxed it, and PBEsol and RPBE are single points, scaled to their own bulk volumes. The boundary has the crystal's own composition. The parted faces keep the boundary's repeat, with no larger reconstruction, and may keep part of the boundary. A larger repeat or a further search may find a weaker cut. Our energies of conducting compounds' boundaries have no lab check, as we found no usable measurement."}], "members": [{"member": "CoAl"}, {"member": "IrAl", "note": "The grains are distorted even in their middles (an atom's neighbours lie up to 0.14 Å from their places), so the two boundaries interact. ", "r²SCAN": 0.34}, {"member": "NiAl", "note": "The grains are distorted even in their middles (an atom's neighbours lie up to 0.16 Å from their places), so the two boundaries interact. ", "r²SCAN": 0.21}, {"member": "RhAl", "r²SCAN": 0.33}, {"member": "RuAl", "note": "The grains are distorted even in their middles (an atom's neighbours lie up to 0.13 Å from their places), so the two boundaries interact. ", "r²SCAN": 0.22}]}]}